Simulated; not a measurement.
{"series": "Single impacts of Ar at 25 eV on α-Al₂O₃(0001), along the normal, aimed at point 1 of an evenly scattered sequence", "what_changes": "the surface's ending or coverage, and with it the atoms at the aim", "about": "These values are gathered from the members' own records, and the series may have further members that aren't given here. A pair of members is compared in the methods that have both. The methods disagree on it if two put it in opposite orders, each by more than any stated margin, and it's otherwise too close to tell if one is within that margin. Signs are counted likewise. A percentage is null where the mean size is within the margin. Agreement between methods doesn't show that they're right.", "quantities": [{"quantity": "the share of its energy that the projectile takes away, in %", "methods_and_checks": ["Each value is from one trajectory of a neutral atom into a slab at rest, by Born–Oppenheimer dynamics in VASP in the functional that is named. It hasn't been checked against measurements. The periodic cells are small, which can change what leaves and the damage. Such cells were tested against much larger ones with Ar, on a learned potential. Where either cell lost an atom off its top, both lost as many in about 70%. The counts of broken bonds differed by 28% of their mean. Bonds are judged by distance."], "members": [{"member": "bare α-Al₂O₃(0001)", "note": "In r²SCAN: The Ar is reflected, and keeps 2.77 eV (11.1% of its energy). Nothing else leaves within 216 fs. No bond is left broken or new. Its own record lists a doubt.", "r²SCAN": 11.1}, {"member": "hydroxylated α-Al₂O₃(0001), with 15.3 bridging OH per nm²", "note": "In r²SCAN: The Ar is reflected, and keeps 4.54 eV (18.1% of its energy). Nothing else leaves within 294 fs. No bond is left broken or new. Its own record lists a doubt.", "r²SCAN": 18.1}]}, {"quantity": "the projectile's greatest depth beneath the top layer of Al atoms, in Å", "methods_and_checks": ["Each value is from one trajectory of a neutral atom into a slab at rest, by Born–Oppenheimer dynamics in VASP in the functional that is named. It hasn't been checked against measurements. That layer's height is the one above which the slab at rest has about one such atom per 30 Å²."], "members": [{"member": "bare α-Al₂O₃(0001)", "note": "Its highest Al, which is bonded to 3 O, lies 0.0 Å above that layer, and its highest atom of any kind 0.0 Å. Its own record lists a doubt.", "r²SCAN": -0.52}, {"member": "hydroxylated α-Al₂O₃(0001), with 15.3 bridging OH per nm²", "note": "Its highest Al, which is bonded to 6 O, lies 0.0 Å above that layer, and its highest atom of any kind 1.8 Å. Its own record lists a doubt.", "r²SCAN": -0.11}]}, {"quantity": "the greatest kinetic energy of any of the slab's atoms, in eV", "methods_and_checks": ["Each value is from one trajectory of a neutral atom into a slab at rest, by Born–Oppenheimer dynamics in VASP in the functional that is named. It hasn't been checked against measurements."], "members": [{"member": "bare α-Al₂O₃(0001)", "note": "Its own record lists a doubt.", "r²SCAN": 4.8}, {"member": "hydroxylated α-Al₂O₃(0001), with 15.3 bridging OH per nm²", "note": "Its own record lists a doubt.", "r²SCAN": 4.69}]}, {"quantity": "the potential energy at the step with the greatest force on the projectile, in eV", "methods_and_checks": ["Single points in VASP on structures from one r²SCAN trajectory for each member, counted from the slab at rest and the projectile far away. All the methods share those structures, and what an impact leaves is partly chance, so their agreement doesn't make a jump between members a trend. No such energy has been checked against a measurement."], "members": [{"member": "bare α-Al₂O₃(0001)", "note": "Its own record lists a doubt.", "r²SCAN": 11.01, "r²SCAN+rVV10": 10.83, "PBEsol": 10.52, "RPBE": 11.73}, {"member": "hydroxylated α-Al₂O₃(0001), with 15.3 bridging OH per nm²", "note": "Its own record lists a doubt.", "r²SCAN": 7.36, "r²SCAN+rVV10": 7.18, "PBEsol": 6.88, "RPBE": 8.02}], "agreement": {"margin": 0.2, "all methods": {"on_each_member's_sign": {"agree": 2, "disagree": 0}, "on_each_pair's_order": {"agree": 1, "disagree": 0}}, "r²SCAN+rVV10 against r²SCAN": {"on_each_member's_sign": {"agree": 2, "disagree": 0}, "on_each_pair's_order": {"agree": 1, "disagree": 0}, "mean_difference": -0.18, "mean_absolute_difference_as_percent_of_the_mean_size": 2.0, "mean_absolute_difference_in_changes_between_members_as_percent_of_their_mean_size": 0.0}, "PBEsol against r²SCAN": {"on_each_member's_sign": {"agree": 2, "disagree": 0}, "on_each_pair's_order": {"agree": 1, "disagree": 0}, "mean_difference": -0.485, "mean_absolute_difference_as_percent_of_the_mean_size": 5.3, "mean_absolute_difference_in_changes_between_members_as_percent_of_their_mean_size": 0.3}, "RPBE against r²SCAN": {"on_each_member's_sign": {"agree": 2, "disagree": 0}, "on_each_pair's_order": {"agree": 1, "disagree": 0}, "mean_difference": 0.69, "mean_absolute_difference_as_percent_of_the_mean_size": 7.5, "mean_absolute_difference_in_changes_between_members_as_percent_of_their_mean_size": 1.6}}}]}